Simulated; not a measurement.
{"series": "The size of Ge on a site of P in crystals with a gap, at the charge 0", "what_changes": "the host", "about": "These values are gathered from the members' own records, and the series may have further members that aren't given here. A pair of members is compared in the methods that have both. The methods disagree on it if two put it in opposite orders, each by more than any stated margin, and it's otherwise too close to tell if one is within that margin. Signs are counted likewise. A percentage is null where the mean size is within the margin. Agreement between methods doesn't show that they're right.", "quantities": [{"quantity": "the relaxation volume, in Å³", "methods_and_checks": ["Plane-wave PAW DFT, from supercells' stresses, with each method on its own lattice. Against measurements, and as a share of their mean size, HSE06 missed the volumes of 12 dopants in Si, Ge, GaAs and diamond by 20% on average, the pressure shifts of 16 levels in Si, Ge, GaAs and InP by 19%, and the traceless dipoles of 6 defects in Si and diamond by 26%, with every clear sign right. Most of those levels' shifts are largely the band's own. No other host was checked, and so no oxide or nitride."], "members": [{"member": "zinc-blende GaP", "HSE06": 6.8, "DD-r²SCAN": 6.2, "r²SCAN": 5.9}, {"member": "zinc-blende InP", "HSE06": 7.9, "DD-r²SCAN": 7.2, "r²SCAN": 6.9}], "agreement": {"margin": 0.7, "all methods": {"on_each_member's_sign": {"agree": 2, "disagree": 0}, "on_each_pair's_order": {"agree": 1, "disagree": 0}}, "DD-r²SCAN against HSE06": {"on_each_member's_sign": {"agree": 2, "disagree": 0}, "on_each_pair's_order": {"agree": 1, "disagree": 0}, "mean_difference": -0.65, "mean_absolute_difference_as_percent_of_the_mean_size": 8.8, "mean_absolute_difference_in_changes_between_members_as_percent_of_their_mean_size": 9.1}, "r²SCAN against HSE06": {"on_each_member's_sign": {"agree": 2, "disagree": 0}, "on_each_pair's_order": {"agree": 1, "disagree": 0}, "mean_difference": -0.95, "mean_absolute_difference_as_percent_of_the_mean_size": 12.9, "mean_absolute_difference_in_changes_between_members_as_percent_of_their_mean_size": 9.1}}}]}